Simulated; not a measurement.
{"formula": "GeP7", "space_group": "P2_1/c", "property": "effective masses", "method": {"name": "r²SCAN without spin–orbit coupling or phonons, as the bare bands' conductivity masses, averaged over each edge's carriers at 300 K", "program": "The DFT code and BoltzTraP2 26.3.1", "known_error": "In our tests against HSE06 with spin–orbit coupling, r²SCAN's mean masses were 8% off for the electrons of 12 semiconductors and 13% off for the holes of nine, which were mostly too light."}, "notes": ["A carrier's mass is the harmonic mean over directions.", "The distance to the next band is the least at one k-point, among the states within 0.1 eV of the edge.", "Coordinates of k are in the reciprocal axes of the conventional cell."], "structure": {"cell": {"a": 9.705, "b": 6.571, "c": 12.711, "beta": 121.2}, "sites": [["Ge", "4e", 0.151, 0.0618, 0.3932], ["P", "4e", 0.0437, 0.0733, 0.8192], ["P", "4e", 0.0539, 0.0949, 0.0839], ["P", "4e", 0.2722, 0.597, 0.4083], ["P", "4e", 0.2871, 0.564, 0.6868], ["P", "4e", 0.3618, 0.0652, 0.803], ["P", "4e", 0.3832, 0.1098, 0.3606], ["P", "4e", 0.3968, 0.0801, 0.0886]], "relaxed_in": "r²SCAN", "starting_structure": "a guess, made by putting other elements into another crystal's structure, and relaxing or resizing it with learned potentials"}, "values": {"electron_mass_mₑ": 0.73, "electron_masses_by_direction_mₑ": {"at 5° from a": 0.64, "along b": 0.66, "at 5° from the normal to the ab plane": 1.0}, "electron_density_of_states_mass_mₑ": 1.8, "effective_density_of_conduction_states_at_300_K_per_cm3": 6.2e+19, "conduction_bottom_at": "near k = (0.08, 0.36, −0.29)", "distance_to_the_next_conduction_band_eV": 0.0, "hole_mass_mₑ": 0.6, "hole_masses_by_direction_mₑ": {"along b": 0.39, "at 2° from [10−1]": 0.51, "at 20° from [101]": 2.1}, "hole_density_of_states_mass_mₑ": 0.75, "effective_density_of_valence_states_at_300_K_per_cm3": 1.6e+19, "valence_top_at": "zone-boundary point k = (0.5, 0, 0)", "distance_to_the_next_valence_band_eV": 0.19}, "ground_state": {"method": "r²SCAN", "program": "dft", "energy_above_hull_meV_per_atom": 79, "magnetic_order": "none"}, "notes_on_the_results": {"notes": ["The remaining notes are on the crystal's structure and ground state.", "At its size, the gap in r²SCAN is typically 20 to 40% too narrow, by our tests, and can be under half the real one."]}, "run_times": {"this_property": ["r²SCAN single point with band energies, 7 runs (32 atoms, 36 k-points): from 14 s (bands at 1 k-point) to 61 s (bands at 320 k-points) on 16 vCPUs (AMD EPYC), summing to 5.1 min.", "BoltzTraP2, band interpolation and Boltzmann transport (32 atoms, 6 bands, 680 irreducible k-points): 11 s on 4 vCPUs (Intel Xeon).", "Together these used 82 vCPU-minutes."]}}